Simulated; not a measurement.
{"formula": "Y5Ga2As", "space_group": "I4/mcm", "property": "orbital make-up of the electronic states", "method": {"name": "r²SCAN, with Löwdin's projections of the states", "program": "our DFT code", "known_error": "In our tests on 61 crystals, our DFT code and VASP agreed within 0.05 eV on a centre and 1 point on a share nine times in ten, but another choice of orbitals often changes a share by 10 to 60% of itself, and typically moves a centre by 0.1 eV, or by 0.3 for an early metal's d and 0.7 for a metal's p."}, "notes": ["Our DFT code projects the states on free atoms' orbitals, made orthogonal by Löwdin's method, and our own script averages over energy, so counts and shares are approximate.", "A shell's centre is the mean energy of the middle 80% of its filled states, over all its element's atoms, and its marks are the means around their 10% and 90% points. Its count includes its share of the bonds, so a formally empty shell has one too.", "Energies are from the Fermi level, and states are counted down to −17 eV. A shell may have gaps between its marks, so its centre is a mean and needn't be a level. Weight in a distant band can pull a mark far out, and the centre too.", "Densities of states are of both spins, and are converged to about 5%, except beside narrow peaks and in dips. Those at the Fermi level are averaged over about 0.1 eV, so beside a steep edge they take in its tail.", "The rest of the states lies in shells that aren't named, such as most elements' outer s, or in no orbital, as between the atoms. Most metals' empty p shells aren't projected on, so their neighbours' counts and shares take in part of that weight.", "The d shell of Y is wide enough to take in part of the neighbours' states, so its weight in the filled states and at the Fermi level can be too high."], "caution": "The crystal's structure or ground state is in some doubt; see the notes after the results.", "values": {"filled_shells": {"Y 4d": {"electrons_per_atom": 2.0, "centre_eV": -1.81, "lower_mark_eV": -5.4, "upper_mark_eV": -0.3}, "Ga 4s": {"electrons_per_atom": 1.2, "centre_eV": -6.39, "lower_mark_eV": -7.3, "upper_mark_eV": -4.2}, "Ga 4p": {"electrons_per_atom": 2.5, "centre_eV": -1.75, "lower_mark_eV": -3.8, "upper_mark_eV": -0.7}, "As 4s": {"electrons_per_atom": 1.6, "centre_eV": -11.22, "lower_mark_eV": -11.3, "upper_mark_eV": -10.4}, "As 4p": {"electrons_per_atom": 4.0, "centre_eV": -3.31, "lower_mark_eV": -4.1, "upper_mark_eV": -1.7}}, "states_at_the_fermi_level_per_eV_per_atom": 0.65, "mean_states_per_eV_per_atom_in_ranges_from_the_fermi_level": {"−1.5 to 0 eV": 0.75, "−0.3 to 0 eV": 0.63, "0 to 0.3 eV": 0.83, "0 to 1.5 eV": 0.84}, "shares_at_the_fermi_level_percent": {"Y 4d": 79, "Ga 4p": 10, "As 4p": 1, "Ga 4s": 1, "the rest": 9}, "states_at_the_fermi_level_per_eV_per_atom_of_its_element": {"Y 4d": 0.82, "Ga 4s": 0.021, "Ga 4p": 0.25, "As 4s": 0.014, "As 4p": 0.065}}, "structure": {"cell": {"a": 8.015, "c": 12.507}, "sites": [["Y", "4c", 0, 0, 0], ["Y", "16l", 0.1577, 0.6577, 0.1459], ["Ga", "8h", 0.3569, 0.8569, 0], ["As", "4a", 0, 0, 0.25]], "relaxed_in": "r²SCAN", "starting_structure": "a guess, made by putting other elements into a known structure and scaling its cell"}, "ground_state": {"method": "r²SCAN", "program": "our DFT code", "energy_above_hull_meV_per_atom": 85, "magnetic_order": "ferromagnetic", "kind_of_order_is_decided_in_this_method": false}, "notes_on_the_results": {"notes": ["Within 1.5 eV of the Fermi level the density of states, per eV and atom and averaged over about 0.1 eV, is highest (1.40) at −1.25 eV. It stays above half of that from −1.58 to −1.02 eV, which reaches beyond those 1.5 eV. Within 1.5 eV of the Fermi level it is lowest (0.33) at −0.65 eV.", "The remaining notes are on the crystal's structure and ground state.", "The magnetic order is undecided, since the lowest states are too close to rank with confidence. DFT often gives a metal weak moments that the real one lacks, so this one's may not be real."]}, "run_times": {"this_property": ["Our DFT code, r²SCAN single point with density of states (16 atoms, 6×6×6 k-mesh, 11×11×11 k-mesh for the density of states, spin-polarised): 3.2 min on 16 vCPUs (Intel Xeon)."]}}